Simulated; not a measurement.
{"property": "energy of slip along a plane", "host": "TiSi2", "host_structure": "C49", "slip": "slip by [1 0 0] on (0 0 1)", "series": ["The slip by [1 0 0] on (0 0 1) in C49 crystals", "Slip in C49 TiSi2"], "definition": "It's the generalised stacking-fault energy: the excess over the perfect crystal, for each unit of area, as the crystal above a plane slips on that below. Its highest value is the unstable fault energy, and isn't a dislocation's Peierls barrier. On the straight path the atoms and the cell relax only along the normal. Its second half mirrors its first. On the free path they also relax sideways, at right angles to the vector. No atom relaxes along the vector, and the plane keeps its smallest cell, so a lower route may exist. This slip was chosen for its wide gap and short vector, and needn't be one that the crystal uses. Where the plane has unlike gaps between its layers of atoms, the curve is for one of them, which the structure shows.", "method": "r²SCAN, with plane waves and PAW, in a leaning periodic cell of 36 atoms with no vacuum, and one slip plane in its 21 Å. The learned potential PET-MAD mapped 143 shifts, up to 1.2 Å to either side of the straight path. Its lowest route gave the free path's starts. The plane waves faded out smoothly about a cutoff of 360 eV, with Gaussian smearing of 0.2 eV, and energies are taken to zero width. It was relaxed on 9×5×2 (generalised) k-points, and its energy is on 16×8×2 (generalised). The DFT code's search for lower electronic states ran on each final structure, on the coarser mesh, and included magnetic ones. PBEsol, RPBE and LDA repeated the highest points as single points on r²SCAN's structures, at 330, 330 and 330 eV. The structures were scaled by 0.995 for PBEsol, 1.011 for RPBE and 0.988 for LDA, which brings the pure host to that functional's own volume. There is no spin–orbit coupling, and no vibration or temperature. Neighbours are listed out to 3.06 Å, or to 1.22 times the nearest one's distance if that is more.", "known_errors": "The energy of slip hasn't been checked against measurements. Cells half as long again moved six curves' tops by 0.3% on average. A search on a wider grid, with about four times the points, found no lower unbroken path for any of 20 curves drawn at random.", "geometry_r2SCAN": {"vector_in_the_printed_cells_ang": [-3.527, 0.0, 0.0], "its_length_ang": 3.527, "gap_between_the_atomic_planes_ang": 1.783}, "straight_path": {"highest_energy_mJ_per_m2": {"r2SCAN": 1904, "PBEsol": 1984, "RPBE": 1703, "LDA": 2052}, "agreement": "The methods agree on the sign. They span 349, or 18% of their mean size.", "its_share_of_the_vector": 0.5, "steepest_slope_r2SCAN_GPa": 24.14, "curve_r2SCAN": {"share_of_the_vector": [0.083, 0.167, 0.25, 0.333, 0.417, 0.5], "energy_mJ_per_m2": [308, 979, 1525, 1770, 1876, 1904], "restoring_stress_GPa": [19.08, 23.55, 12.27, 5.41, 1.98, 0.0], "expansion_along_the_normal_ang": [0.05, 0.18, 0.39, 0.54, 0.63, 0.66], "shortest_distance_across_the_plane_ang": ["Si–Si 2.38", "Si–Si 2.35", "Si–Si 2.38", "Si–Si 2.40", "Si–Si 2.42", "Si–Si 2.43"]}, "at_the_highest_point_r2SCAN": {"on_the_coarser_mesh_mJ_per_m2": 1908, "nearest_inequivalent_atoms": [{"element": "Si", "height_ang": -2.96, "neighbours_ang": "2 Si at 2.469, 2 Si at 2.532, 1 Ti at 2.600, 2 Ti at 2.661, 1 Ti at 2.711", "bader_charge_e": -0.42}, {"element": "Ti", "height_ang": -1.28, "neighbours_ang": "2 Si at 2.542, 1 Si at 2.558, 1 Si at 2.600, 2 Si at 2.658, 2 Si at 2.806", "bader_charge_e": 1.28}, {"element": "Si", "height_ang": 1.2, "neighbours_ang": "1 Si at 2.435, 2 Si at 2.469, 2 Ti at 2.658, 1 Ti at 2.713", "bader_charge_e": -0.45}, {"element": "Si", "height_ang": 1.21, "neighbours_ang": "1 Si at 2.363, 1 Ti at 2.558, 2 Ti at 2.624, 2 Ti at 2.806", "bader_charge_e": -0.78}, {"element": "Ti", "height_ang": 1.24, "neighbours_ang": "2 Si at 2.542, 1 Si at 2.558, 1 Si at 2.600, 2 Si at 2.658, 2 Si at 2.806", "bader_charge_e": 1.28}, {"element": "Si", "height_ang": 2.93, "neighbours_ang": "2 Si at 2.469, 2 Si at 2.532, 1 Ti at 2.600, 2 Ti at 2.661, 1 Ti at 2.711", "bader_charge_e": -0.43}], "cell_ang": [[3.527, 0.0, 0.0], [1.764, 6.757, 0.0], [-1.764, 0.0, 22.055]], "atoms_ang": ["Ti 3.527 1.394 0.813", "Si 1.764 3.383 0.819", "Si 3.527 5.969 0.816", "Ti 1.764 5.362 2.595", "Si 3.527 3.374 2.609", "Si 1.764 0.788 2.594", "Ti 3.527 1.394 4.368", "Si 1.764 3.383 4.402", "Si 3.527 5.969 4.378", "Ti 1.764 5.362 6.156", "Si 3.527 3.374 6.191", "Si 1.764 0.788 6.148", "Ti 0.000 1.394 7.880", "Si 1.764 3.383 8.008", "Si 3.527 5.969 7.966", "Ti 1.764 5.362 9.694", "Si 3.527 3.374 9.735", "Si 1.764 0.788 9.726", "Ti 1.764 1.394 12.211", "Si 0.000 3.383 12.170", "Si 1.764 5.969 12.179", "Ti 3.527 5.362 14.025", "Si 1.764 3.374 13.897", "Si 0.000 0.788 13.939", "Ti 1.764 1.394 15.749", "Si 0.000 3.383 15.714", "Si 1.764 5.969 15.757", "Ti 0.000 5.362 17.537", "Si 1.764 3.374 17.504", "Si 0.000 0.788 17.527", "Ti 1.764 1.394 19.310", "Si 0.000 3.383 19.296", "Si 1.764 5.969 19.311", "Ti 0.000 5.362 21.092", "Si 1.764 3.374 21.086", "Si 0.000 0.788 21.089"]}}, "free_path": {"highest_energy_mJ_per_m2": {"r2SCAN": 1471, "PBEsol": 1484, "RPBE": 1305, "LDA": 1540}, "agreement": "The methods agree on the sign. They span 235, or 16% of their mean size.", "its_share_of_the_vector": 0.71, "curve_r2SCAN": {"share_of_the_vector": [0.083, 0.167, 0.25, 0.333, 0.417, 0.5, 0.583, 0.667, 0.71, 0.75, 0.833, 0.917], "energy_mJ_per_m2": [300, 906, 1395, 1404, 1123, 978, 1123, 1404, 1471, 1395, 906, 300], "restoring_stress_GPa": [18.06, 20.55, 9.11, -8.51, -8.57, 0.0, 8.57, 8.51, -2.1, -9.11, -20.55, -18.06], "expansion_along_the_normal_ang": [0.05, 0.16, 0.3, 0.49, 0.45, 0.42, 0.45, 0.49, 0.37, 0.3, 0.16, 0.05], "move_to_the_side_ang": [-0.05, -0.19, -0.44, -1.14, -1.24, -1.25, -1.24, -1.14, -0.61, -0.44, -0.19, -0.05], "shortest_distance_across_the_plane_ang": ["Si–Si 2.38", "Si–Si 2.35", "Si–Si 2.39", "Si–Si 2.44", "Si–Si 2.50", "Si–Si 2.59", "Si–Si 2.50", "Si–Si 2.44", "Si–Si 2.41", "Si–Si 2.39", "Si–Si 2.35", "Si–Si 2.38"]}, "at_the_highest_point_r2SCAN": {"on_the_coarser_mesh_mJ_per_m2": 1472, "nearest_inequivalent_atoms": [{"element": "Ti", "height_ang": -1.17, "neighbours_ang": "2 Si at 2.544, 1 Si at 2.584, 1 Si at 2.608, 2 Si at 2.697, 1 Si at 2.743, 2 Si at 2.794", "bader_charge_e": 1.27}, {"element": "Si", "height_ang": -1.14, "neighbours_ang": "1 Si at 2.415, 2 Si at 2.472, 1 Ti at 2.662, 2 Ti at 2.697, 1 Ti at 2.743", "bader_charge_e": -0.53}, {"element": "Si", "height_ang": -1.06, "neighbours_ang": "1 Si at 2.367, 1 Si at 2.429, 1 Ti at 2.583, 2 Ti at 2.669, 2 Ti at 2.794", "bader_charge_e": -0.68}, {"element": "Si", "height_ang": 0.95, "neighbours_ang": "1 Si at 2.368, 1 Si at 2.429, 1 Ti at 2.584, 2 Ti at 2.668, 2 Ti at 2.797", "bader_charge_e": -0.68}, {"element": "Si", "height_ang": 1.03, "neighbours_ang": "1 Si at 2.415, 2 Si at 2.472, 1 Ti at 2.662, 2 Ti at 2.698, 1 Ti at 2.743", "bader_charge_e": -0.53}, {"element": "Ti", "height_ang": 1.06, "neighbours_ang": "2 Si at 2.544, 1 Si at 2.583, 1 Si at 2.609, 2 Si at 2.698, 1 Si at 2.743, 2 Si at 2.797", "bader_charge_e": 1.27}], "cell_ang": [[3.527, 0.0, 0.0], [1.764, 6.757, 0.0], [1.023, 0.607, 21.76]], "atoms_ang": ["Ti 3.527 1.479 0.712", "Si 1.764 3.468 0.718", "Si 3.527 6.054 0.713", "Ti 1.764 5.450 2.492", "Si 3.527 3.459 2.505", "Si 1.764 0.869 2.495", "Ti 3.527 1.477 4.267", "Si 1.764 3.473 4.298", "Si 3.527 6.046 4.279", "Ti 1.764 5.451 6.065", "Si 3.527 3.460 6.081", "Si 1.764 0.867 6.048", "Ti 3.527 1.452 7.791", "Si 1.764 3.448 7.888", "Si 3.527 6.082 7.874", "Ti 5.291 5.428 9.586", "Si 3.527 3.388 9.619", "Si 1.764 0.835 9.697", "Ti 1.023 2.108 11.819", "Si 2.786 4.150 11.787", "Si 4.550 6.697 11.711", "Ti 2.786 6.084 13.617", "Si 4.550 4.088 13.519", "Si 2.786 1.453 13.532", "Ti 4.550 2.085 15.342", "Si 2.786 4.075 15.326", "Si 4.550 6.669 15.359", "Ti 2.786 6.059 17.140", "Si 4.550 4.063 17.109", "Si 2.786 1.490 17.128", "Ti 4.550 2.085 18.914", "Si 2.786 4.076 18.902", "Si 4.550 6.667 18.912", "Ti 2.786 6.057 20.694", "Si 4.550 4.067 20.688", "Si 2.786 1.481 20.694"]}}, "perfect_crystal_r2SCAN": {"space_group": "Cmcm (63)", "unstrained_cell_to_which_the_indices_refer": {"a_ang": 3.527, "b_ang": 13.513, "c_ang": 3.566, "alpha": 90.0, "beta": 90.0, "gamma": 90.0}, "bulk_modulus_at_fixed_shape_and_sites_GPa": 146, "atoms": [{"element": "Ti", "neighbours_ang": "4 Si at 2.580, 2 Si at 2.658, 2 Si at 2.664, 2 Si at 2.806", "bader_charge_e": 1.25}, {"element": "Si", "neighbours_ang": "4 Si at 2.508, 2 Ti at 2.658, 2 Ti at 2.664", "bader_charge_e": -0.47}, {"element": "Si", "neighbours_ang": "2 Si at 2.380, 4 Ti at 2.580, 2 Ti at 2.806", "bader_charge_e": -0.77}]}, "run_times": ["r²SCAN relaxation of the perfect crystal, in the DFT code (6 atoms): 96 s on 8 vCPUs (AMD EPYC).", "a search of paths of slip on the learned potential PET-MAD (24 atoms): 54 s on 16 vCPUs (AMD EPYC).", "r²SCAN single points of the perfect crystal, in the DFT code (36 atoms): 107 s on 8 vCPUs (AMD EPYC).", "r²SCAN relaxations and single points along a slip, in the DFT code, 19 runs (36 atoms): 133 to 355 s each on 16 vCPUs (AMD EPYC).", "PBEsol search for the perfect crystal's volume, in the DFT code (6 atoms): 26 s on 8 vCPUs (AMD EPYC).", "PBEsol single points on r²SCAN's structures, in the DFT code (36 atoms): 165 s on 16 vCPUs (AMD EPYC).", "RPBE search for the perfect crystal's volume, in the DFT code (6 atoms): 33 s on 8 vCPUs (AMD EPYC).", "RPBE single points on r²SCAN's structures, in the DFT code (36 atoms): 151 s on 16 vCPUs (AMD EPYC).", "LDA search for the perfect crystal's volume, in the DFT code (6 atoms): 25 s on 8 vCPUs (AMD EPYC).", "LDA single points on r²SCAN's structures, in the DFT code (36 atoms): 155 s on 16 vCPUs (AMD EPYC)."]}